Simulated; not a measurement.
{"subject": "Segregation of B to the Σ3 (112)[1-10] symmetric tilt boundary of Mo (bcc)", "series": ["Guests at the Σ3 (112)[1-10] symmetric tilt boundary of Mo (bcc), in which the guest changes", "B at the grain boundaries of Mo (bcc), in which the boundary changes", "B at the Σ3 (112)[1-10] symmetric tilt boundary of bcc metals, in which the host changes"], "method": "Plane-wave PAW r²SCAN, at a cutoff of 450 eV, with no spin–orbit coupling, zero-point energy or entropy. The periodic cell has 120 sites and one guest for every 0.73 nm² of the boundary, 8.9 Å from its images. Its size is fixed, and its second boundary, whose atoms are held, is 12.9 Å away. The learned potential PET-MAD proposed forms at the boundary from 42 starts. r²SCAN relaxed 7 of those forms, mostly the likeliest to be lowest. The perfect crystal, in a cell of 128 sites, was searched likewise. The starts had the guest both on sites and in holes, and an atom that it replaces goes to the perfect crystal. A guest beside a vacancy wasn't tried, and a large one may lie lower there. Relaxations ran to 0.015 eV/Å, looser than the program's default, on 6 k-points with a Gaussian smearing of 0.25 eV. Each energy is a single point on 30 k-points, at a smearing of 0.15 eV, with a search for lower electronic states, extrapolated to no smearing. In those the program solves a few k-points and interpolates to the rest, which isn't its default, and the search's trials take a coarser mesh. The other cells' meshes are about as dense. The other methods are such single points on r²SCAN's lowest structures, scaled to their own volume of Mo: PBEsol (300 eV, lengths × 0.9932) and RPBE (300 eV, lengths × 1.008). Neighbours are an element's atoms up to 1.25 times as far as its nearest. A segregation energy is a form's energy less that of the guest's lowest form in the perfect crystal, so a negative one means that the boundary binds it. Whether the guest would dissolve or precipitate isn't tested.", "known_errors": "In our tests on 14 cases in metals, twice the area moved the lowest segregation energy by 0.04 eV on average (6% of the mean size, and at most 0.20 eV), and the change in the work of separation by 0.05 eV on average (5% of the mean size, and at most 0.39 eV). Harder searches on other potentials found a form over 0.05 eV lower, in the bulk or at the boundary, in none of 40 random cases, and on the faces in 1 of 40.", "lab_check": "This sort missed its lab check, of segregation energies in metals. Differences between guests' enthalpies in one metal were off by 0.43 eV, or 139% of their measured size. The median of three of our higher-energy boundaries stood for a polycrystal. Ours is the lowest site's energy at 0 K, while a measurement is made hot, and averages over many sites.", "clean_boundary": {"method": "r²SCAN", "crystal": "bcc", "sigma": 3, "disorientation_deg": 60.0, "energy_J_m2": 0.627, "excess_volume_A": 0.07, "work_of_separation_J_m2": 5.64, "roomiest_hole_radius_A": 1.95, "roomiest_hole_radius_in_the_bulk_A": 1.76, "repeat_in_coincidence_cells": 1, "found_by": "A search of 3,682 trials on interatomic potentials, ranked by the learned PET-MAD, varied the grains' slide, the boundary's number of atoms and its repeat, at the crystal's composition. r²SCAN relaxed the lowest candidates, and this is the lowest of those that ended soundly, or the simplest that ties with it."}, "in_the_perfect_crystal": [{"form": "interstitial", "r²SCAN": {"nearest_site_of_the_clean_cell_A": 1.58, "guest_to_neighbours_A": {"Mo": [1.98, 1.98, 2.2, 2.2, 2.21, 2.21]}, "guest_Voronoi_volume_A3": 9.6, "largest_move_of_the_host_A": 0.41, "guest_Bader_charge_e": -1.09}}, {"form": "in place of Mo", "r²SCAN": {"site_without_the_guest": {"neighbours": "14 Mo at a mean 2.91 Å", "Voronoi_volume_A3": 15.6}, "guest_off_that_site_A": 0.5, "guest_to_neighbours_A": {"Mo": [2.45, 2.45, 2.45, 2.46, 2.62, 3.02, 3.02, 3.03, 3.03]}, "guest_Voronoi_volume_A3": 14.9, "largest_move_of_the_host_A": 0.05, "guest_Bader_charge_e": -0.77, "above_the_lowest_eV": 0.35}}], "at_the_boundary": [{"form": "interstitial, on the plane", "such_places_per_nm2": 8.22, "r²SCAN": {"nearest_site_of_the_clean_cell_A": 1.89, "guest_to_neighbours_A": {"Mo": [2.08, 2.08, 2.09, 2.09, 2.23, 2.23]}, "guest_Voronoi_volume_A3": 9.7, "largest_move_of_the_host_A": 0.2, "guest_Bader_charge_e": -1.12, "segregation_energy_eV": -1.32}}, {"form": "interstitial, 1.3 Å from the plane", "such_places_per_nm2": 16.45, "r²SCAN": {"nearest_site_of_the_clean_cell_A": 1.57, "guest_to_neighbours_A": {"Mo": [2.0, 2.02, 2.19, 2.19, 2.2, 2.2]}, "guest_Voronoi_volume_A3": 9.7, "largest_move_of_the_host_A": 0.43, "guest_Bader_charge_e": -1.11, "segregation_energy_eV": -0.85}}, {"form": "interstitial, 0.3 Å from the plane", "such_places_per_nm2": 32.9, "r²SCAN": {"nearest_site_of_the_clean_cell_A": 1.63, "guest_to_neighbours_A": {"Mo": [2.04, 2.04, 2.19, 2.21, 2.38, 2.48]}, "guest_Voronoi_volume_A3": 10.3, "largest_move_of_the_host_A": 0.41, "guest_Bader_charge_e": -1.01, "segregation_energy_eV": -0.77}}, {"form": "interstitial, 1.9 Å from the plane", "such_places_per_nm2": 32.9, "r²SCAN": {"nearest_site_of_the_clean_cell_A": 1.4, "guest_to_neighbours_A": {"Mo": [2.0, 2.03, 2.18, 2.21, 2.22, 2.22]}, "guest_Voronoi_volume_A3": 9.8, "largest_move_of_the_host_A": 0.62, "guest_Bader_charge_e": -1.1, "segregation_energy_eV": -0.6}}, {"form": "interstitial, 2.5 Å from the plane", "such_places_per_nm2": 16.45, "r²SCAN": {"nearest_site_of_the_clean_cell_A": 1.45, "guest_to_neighbours_A": {"Mo": [2.01, 2.02, 2.18, 2.19, 2.19, 2.22]}, "guest_Voronoi_volume_A3": 9.7, "largest_move_of_the_host_A": 0.56, "guest_Bader_charge_e": -1.12, "segregation_energy_eV": -0.33}}, {"form": "in place of Mo, 1.4 Å from the plane", "such_places_per_nm2": 16.45, "r²SCAN": {"site_without_the_guest": {"neighbours": "13 Mo at a mean 2.89 Å", "Voronoi_volume_A3": 15.9}, "guest_off_that_site_A": 0.48, "guest_to_neighbours_A": {"Mo": [2.36, 2.41, 2.47, 2.54, 2.64, 2.78, 2.92]}, "guest_Voronoi_volume_A3": 14.5, "largest_move_of_the_host_A": 0.22, "guest_Bader_charge_e": -0.85, "segregation_energy_eV": -0.23}}], "lowest_form": {"segregation_energy_eV": {"r²SCAN": -1.32, "PBEsol": -1.29, "RPBE": -1.22}, "agreement": "The methods agree on the sign. In r²SCAN, PBEsol and RPBE the boundary binds the guest. They span 0.10 eV, or 8% of the largest."}, "cohesion": {"method": "The cell is parted at the weakest cut that was found for the clean boundary (others may be as weak) by 13 Å of vacuum, with a dipole correction, and relaxed. The change in the work of separation is the guest's energy on the faces less that in its lowest form at the boundary (Rice and Wang's measure), so a positive one strengthens it and a negative one embrittles it. This is ideal brittle parting, with no plasticity, and it matters only as far as the guest gathers there. r²SCAN relaxed 2 of the potential's forms on the faces.", "lab_check": "This sort passed its lab check, of the sign of a guest's effect on cohesion in metals. Most of those measurements are loose, and the size of the change is unchecked.", "with_the_guest_in_its_lowest_form_on_or_just_under_either_face": {"form": "in place of Mo, 0.5 Å beneath the outermost plane of a face, though open to the vacuum", "r²SCAN": {"site_without_the_guest": {"neighbours": "8 Mo at a mean 2.80 Å"}, "guest_off_that_site_A": 0.73, "guest_to_neighbours_A": {"Mo": [2.24, 2.25, 2.29, 2.29, 2.38]}, "largest_move_of_the_host_A": 0.1, "guest_Bader_charge_e": -0.94, "change_in_work_function_eV": 0.0, "segregation_energy_eV": -2.28}, "change_in_work_of_separation_eV_per_guest": {"r²SCAN": -0.96, "PBEsol": -0.92, "RPBE": -0.8}, "at_this_coverage": {"r²SCAN": {"J_m2": -0.21, "percent_of_the_clean_work": -3.7}}, "agreement": "The methods agree on the sign. In r²SCAN, PBEsol and RPBE it lowers the work of separation of the boundary. They span 0.16 eV, or 17% of the largest."}, "with_the_guest_left_where_that_cut_finds_it": {"form": "added, 0.6 Å beyond the outermost plane of a face", "r²SCAN": {"guest_to_neighbours_A": {"Mo": [2.15, 2.28, 2.28, 2.32]}, "largest_move_of_the_host_A": 0.12, "guest_Bader_charge_e": -0.81, "change_in_work_function_eV": 0.23, "segregation_energy_eV": -1.81}, "change_in_work_of_separation_eV_per_guest": {"r²SCAN": -0.49, "PBEsol": -0.46, "RPBE": -0.35}, "at_this_coverage": {"r²SCAN": {"J_m2": -0.11, "percent_of_the_clean_work": -1.9}}, "agreement": "The methods agree on the sign. In r²SCAN, PBEsol and RPBE it lowers the work of this parting, which isn't the easiest. They span 0.14 eV, or 29% of the largest."}}, "structure": {"about": "The lowest form at the boundary, relaxed in r²SCAN, in Å, from the guest outwards. The boundary is normal to z.", "cell": [[8.912, 0.0, 0.0], [4.456, 8.186, 0.0], [0.0, 0.0, 25.87]], "atoms": "B 0.00 0.00 0.00; Mo 0.00 -1.48 -1.47; Mo 0.00 -1.49 1.46; Mo 0.00 1.46 1.49; Mo 0.00 1.47 -1.49; Mo -2.20 0.32 0.00; Mo 2.20 0.32 0.00; Mo 2.24 -2.39 0.00; Mo -2.24 -2.39 0.00; Mo -2.23 -0.52 -2.64; Mo -2.23 -0.52 2.64; Mo 2.23 -0.52 2.64; Mo 2.23 -0.52 -2.64; Mo 2.22 3.10 0.00; Mo -2.21 3.10 0.00; Mo 0.00 0.39 3.93; Mo 0.00 0.40 -3.93; Mo -2.24 2.21 2.64; Mo -2.24 2.22 -2.64; Mo 2.24 2.21 2.64; Mo 2.24 2.22 -2.64; Mo 0.00 4.09 1.37; Mo 0.00 -2.35 -3.95; Mo 0.00 -2.35 3.95; Mo -2.23 -3.25 -2.63; Mo 2.23 -3.25 -2.63; Mo -2.23 -3.26 2.63; Mo 2.23 -3.26 2.63; Mo 4.46 1.30 1.36; Mo 4.46 1.31 -1.36; Mo -4.45 -1.41 -1.36; Mo -4.46 -1.42 1.36; Mo 0.00 3.14 3.95; Mo 0.00 3.15 -3.95; Mo -2.22 1.31 5.20; Mo -2.22 1.31 -5.20; Mo 2.23 1.30 5.20; Mo 2.23 1.31 -5.20; Mo -2.22 -1.42 -5.20; Mo -2.23 -1.43 5.20; Mo 2.24 -1.42 -5.20; Mo 2.23 -1.43 5.20; Mo 4.46 0.40 3.91; Mo 4.46 0.40 -3.91; Mo 4.46 4.00 1.36; Mo 4.46 4.01 -1.36; Mo -4.45 -4.09 -1.38; Mo -4.45 -2.32 -3.92; Mo -4.45 -2.32 3.92; Mo 0.01 -0.52 6.49; Mo 0.01 -0.51 -6.49; Mo 4.46 3.12 3.92; Mo 4.46 3.13 -3.92; Mo 0.01 2.21 6.49; Mo 0.01 2.22 -6.49; Mo -2.22 4.03 5.20; Mo 2.23 4.03 5.20; Mo -2.22 4.04 -5.20; Mo 2.23 4.03 -5.20; Mo 0.01 -3.24 -6.49; Mo 0.01 -3.24 6.49; Mo -4.45 -0.51 6.48; Mo -4.45 -0.51 -6.48; Mo -2.22 0.39 7.77; Mo -2.22 0.39 -7.77; Mo 2.23 0.39 7.77; Mo 2.23 0.39 -7.77; Mo 4.46 2.21 6.48; Mo 4.46 2.22 -6.48; Mo -2.22 -2.34 7.77; Mo -2.22 -2.33 -7.77; Mo 2.23 -2.34 7.77; Mo 2.23 -2.33 -7.77; Mo -4.45 -3.24 -6.49; Mo -4.45 -3.24 6.49; Mo -2.22 3.12 7.77; Mo -2.22 3.12 -7.77; Mo 2.23 3.12 7.77; Mo 2.23 3.12 -7.77; Mo 0.01 1.30 9.05; Mo 0.01 1.30 -9.05; Mo 0.01 -1.43 9.05; Mo 0.01 -1.43 -9.05; Mo 0.01 4.03 9.05; Mo 0.01 4.03 -9.05; Mo 4.46 1.30 9.05; Mo 4.46 1.30 -9.05; Mo -4.45 -1.43 9.05; Mo -4.45 -1.43 -9.05; Mo -2.22 -0.50 10.33; Mo -2.22 -0.50 -10.33; Mo 2.24 -0.50 10.33; Mo 2.24 -0.50 -10.33; Mo -2.22 2.22 10.33; Mo -2.22 2.23 -10.33; Mo 2.24 2.22 10.33; Mo 2.24 2.23 -10.33; Mo 4.46 4.03 9.05; Mo 4.46 4.03 -9.05; Mo -2.22 -3.23 10.33; Mo -2.22 -3.23 -10.33; Mo 2.24 -3.23 10.33; Mo 2.24 -3.23 -10.33; Mo 0.01 0.40 11.58; Mo 0.01 0.40 -11.58; Mo 0.01 -2.33 11.58; Mo 0.01 -2.33 -11.58; Mo 0.01 3.13 11.58; Mo 0.01 3.13 -11.58; Mo 4.47 0.40 11.58; Mo 4.47 0.40 -11.58; Mo -4.45 -2.33 11.58; Mo -4.45 -2.33 -11.58; Mo 4.47 3.13 11.58; Mo 4.47 3.13 -11.58; Mo -2.22 1.32 12.93; Mo 2.24 1.32 12.93; Mo -2.22 -1.41 12.93; Mo 2.24 -1.41 12.93; Mo -2.22 4.05 12.93; Mo 2.24 4.05 12.93"}, "run_times": ["relaxations with the learned potential PET-MAD, which propose the guest's sites, 3 runs (120 to 128 atoms): 59 to 81 s each on 16 vCPUs (AMD EPYC, Intel Xeon).", "r²SCAN relaxation, 15 runs (120 to 129 atoms): 170 to 642 s each on 8 vCPUs (AMD EPYC).", "r²SCAN single point, with a search for lower electronic states, in the DFT code, 4 runs (120 to 128 atoms): 340 to 2,802 s each on 16 vCPUs (AMD EPYC, Intel Xeon Platinum 8488C).", "r²SCAN single point, with a search for lower electronic states, in the DFT code, 2 runs (121 to 129 atoms): 31 to 43 s each on one H100.", "r²SCAN single point, with a search for lower electronic states, in the DFT code, 7 runs (120 to 128 atoms): 36 to 69 s each on one H200.", "PBEsol stresses of the perfect crystal, for its lattice, in the DFT code (1 atoms): 5 s on 16 vCPUs (AMD EPYC).", "PBEsol single point, with a search for lower electronic states, in the DFT code, 3 runs (120 to 129 atoms): 20 to 33 s each on one H200.", "PBEsol single point, with a search for lower electronic states, in the DFT code, 2 runs (120 to 128 atoms): 144 to 208 s each on 16 vCPUs (AMD EPYC).", "RPBE stresses of the perfect crystal, for its lattice, in the DFT code (1 atoms): 4 s on 16 vCPUs (AMD EPYC).", "RPBE single point, with a search for lower electronic states, in the DFT code, 3 runs (120 to 129 atoms): 24 to 27 s each on one H100.", "RPBE single point, with a search for lower electronic states, in the DFT code, 2 runs (120 to 128 atoms): 100 to 302 s each on 16 vCPUs (AMD EPYC).", "RPBE single point, with a search for lower electronic states, in the DFT code, 2 runs (120 to 121 atoms): 20 to 29 s each on one H200.", "r²SCAN relaxation, in which at least one calculation stopped for want of memory, 5 runs: 344 to 3,710 s each on 8 vCPUs (AMD EPYC, Intel Xeon).", "r²SCAN relaxation, 5 runs (119 to 121 atoms): 177 to 965 s each on 16 vCPUs (AMD EPYC, Intel Xeon).", "PBEsol single point, with a search for lower electronic states, in the DFT code, 2 runs (120 to 121 atoms): 25 s each on one H100."]}